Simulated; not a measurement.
{"property": "how strain changes a point defect's energies", "host": "zinc-blende BN", "formula": "BN", "defect": "Mg on a site of B paired with a vacancy of N", "symbol": "Mg_B–v_N", "method": "Plane-wave PAW DFT, in a supercell of 256 sites with one k-point away from Γ, Gaussian smearing of 0.01 eV and no symmetry, at 0 K and without vibrations, dispersion or spin–orbit coupling. Each charge starts from its own lowest site, structure and spin, which a search of many sites, rebonded shapes and random moves had found in r²SCAN and HSE06, without strain and with an older build. Other low shapes or spins were tried again here, and any that came lower was taken. HSE06 relaxed the atoms to 0.005 eV/Å without strain, and to 0.01 at each strain of the series. DD-r²SCAN and r²SCAN each moved the atoms again, without strain. Each method has its own lattice and elastic constants, and its cutoff's middle is 510 eV in HSE06, 570 eV in DD-r²SCAN and 570 eV in r²SCAN. DD-r²SCAN is a dielectric-dependent global hybrid on r²SCAN, whose 22.4% of exact exchange is the inverse of r²SCAN's optical permittivity. G₀W₀ gives only the slope of the host's gap, on r²SCAN's orbitals and lattice and among 6×6×6 k-points. Each relaxed cell was searched for lower electronic states, with an open shell's net spin held. A strained one starts from the unstrained structure and magnetic order, so another form may come lower under strain. Dipoles come from the stress less the perfect supercell's, averaged over the defect's own symmetry. Charged formation energies have Kumagai and Oba's correction, with r²SCAN's static permittivity and its slope in the strain. Their dipoles take the band edge's own slope, in place of the program's estimated offset.", "known_error": "Against measurements, and as a share of their mean size, HSE06 missed the volumes of 12 dopants in Si, Ge, GaAs and diamond by 20% on average, the pressure shifts of 16 levels in Si, Ge, GaAs and InP by 19%, and the traceless dipoles of 6 defects in Si and diamond by 26%, with every clear sign right. Most of those levels' shifts are largely the band's own. No other host was checked, and so no oxide or nitride.", "definitions": "Strain and stress are positive in tension. The conventional cell's a lies along x and its b in the plane of x and y, and tensors are listed as xx, yy, zz, yz, xz and xy. The elastic dipole is minus the formation energy's slope in the strain, with the atoms' chemical potentials fixed. The relaxation volume is that energy's slope in the pressure, where 1 Å³ is 6.24 meV/GPa. It's the crystal's change of volume at a fixed number of sites. An atom's listed neighbours are only its nearest, and may leave out bonds that are over about a tenth longer. So these volumes and the series leave out the new site that a vacancy's atom may take elsewhere, which its formation volume and enthalpy would include. A charged defect's values depend on where its electrons go, and have the Fermi level tied to the valence band's top unless they name the conduction band. Where a strain splits either edge, dipoles and slopes take its mean, while the series takes the highest valence state and the lowest conduction one. Under biaxial strain the crystal is a film on the named plane with a free face, and under uniaxial stress a bar along the named direction with free sides, both by linear elasticity. Slopes are for the printed orientation under each equivalent plane or direction. The series takes at each sign the one that lowers the energy most, as if the defect could turn. Each charge is oriented and turned by itself, so the difference of two charges' printed slopes needn't be a level's.", "notes": ["By the search it can also take the charge -2 and +2, at which it wasn't strained."], "host_crystal": {"space_group": "F-43m", "a_b_c_Å": {"HSE06": [3.596, 3.596, 3.596], "DD-r²SCAN": [3.592, 3.592, 3.592], "r²SCAN": [3.61, 3.61, 3.61]}, "volume_per_atom_Å3": {"HSE06": 5.81, "DD-r²SCAN": 5.79, "r²SCAN": 5.88}, "bulk_modulus_GPa": {"HSE06": 404, "DD-r²SCAN": 411, "r²SCAN": 390}, "elastic_constants_in_HSE06_GPa": {"C11": 841, "C12": 186, "C44": 482}, "band_gap_eV": {"HSE06": 5.8, "DD-r²SCAN": 6.7, "r²SCAN": 5.0}, "gap_under_pressure_meV_per_GPa": {"HSE06": 3.3, "DD-r²SCAN": 3.8, "r²SCAN": 3.3, "G₀W₀": 5.0}, "dipole_to_add_per_unit_charge_for_the_conduction_band_in_HSE06_eV": [1.3, 1.3, 1.3, 0.0, 0.0, 0.0]}, "states": [{"charge": 1, "net_spin_μB": 1, "structure_in_HSE06": {"point_group_within_0.04_Å": "3m", "in_words": "One Mg has 3 N at 1.90 Å, and lies 0.42 Å from a site of B, which in the perfect crystal has 4 neighbours at a mean 1.56 Å. A site of N, which in the perfect crystal has 4 neighbours at a mean 1.56 Å, is empty, with 1 Mg at 1.14 Å and 3 B at 1.83 Å from its middle. The largest moments, in μB, are 0.14 on Mg, 0.13 on B, 0.13 on B and 0.13 on B.", "nearest_atoms_Å": ["Mg -0.33 0.33 -0.33", "B -0.72 -1.40 1.40", "B 1.40 0.72 1.40", "B 1.40 -1.40 -0.72", "N -1.56 -0.44 -1.56", "N 0.44 1.56 -1.56", "N -1.56 1.56 0.44"]}, "Bader_charges_and_volumes_in_HSE06": "Mg +1.62 e and 4.7 Å³; the perfect host's B +2.24 e and 1.5 Å³; the perfect host's N -2.24 e and 10.1 Å³", "elastic_dipole_eV": {"HSE06": [19.4, 19.4, 19.4, 3.8, -3.8, 3.8], "DD-r²SCAN": [19.5, 19.5, 19.5, 3.7, -3.7, 3.7], "r²SCAN": [18.8, 18.8, 18.8, 3.8, -3.8, 3.8]}, "relaxation_volume_Å3": {"HSE06": 7.7, "DD-r²SCAN": 7.6, "r²SCAN": 7.7}, "relaxation_volume_with_the_Fermi_level_at_the_conduction_band_Å3": {"HSE06": 8.2, "DD-r²SCAN": 8.2, "r²SCAN": 8.2}, "slopes_of_the_formation_energy": {"meV_per_%_of_biaxial_strain": {"(0 0 1), (0 1 0), (1 0 0)": {"HSE06": -302, "DD-r²SCAN": -306, "r²SCAN": -296}}, "meV_per_%_of_strain_under_uniaxial_stress": {"[1 1 0], [1 0 -1], [0 1 1]": {"HSE06": -190, "DD-r²SCAN": -191, "r²SCAN": -187}, "[1 -1 0], [0 1 -1], [1 0 1]": {"HSE06": -115, "DD-r²SCAN": -117, "r²SCAN": -111}}}}, {"charge": 0, "net_spin_μB": 0, "structure_in_HSE06": {"point_group_within_0.04_Å": "3m", "in_words": "One Mg has 3 N at 1.90 Å and 3 B at 2.36 Å, and lies 0.40 Å from a site of B, which in the perfect crystal has 4 neighbours at a mean 1.56 Å. A site of N, which in the perfect crystal has 4 neighbours at a mean 1.56 Å, is empty, with 1 Mg at 1.16 Å and 3 B at 1.68 Å from its middle.", "nearest_atoms_Å": ["Mg -0.33 0.33 -0.33", "B -0.60 -1.32 1.32", "B 1.32 0.60 1.32", "B 1.32 -1.32 -0.60", "N -1.56 -0.44 -1.56", "N 0.44 1.56 -1.56", "N -1.56 1.56 0.44"]}, "elastic_dipole_eV": {"HSE06": [14.6, 14.6, 14.6, 1.4, -1.4, 1.4], "DD-r²SCAN": [14.8, 14.8, 14.8, 1.3, -1.3, 1.3], "r²SCAN": [14.3, 14.3, 14.3, 1.6, -1.6, 1.6]}, "relaxation_volume_Å3": {"HSE06": 5.8, "DD-r²SCAN": 5.8, "r²SCAN": 5.9}, "slopes_of_the_formation_energy": {"meV_per_%_of_biaxial_strain": {"(0 0 1), (0 1 0), (1 0 0)": {"HSE06": -228, "DD-r²SCAN": -232, "r²SCAN": -226}}, "meV_per_%_of_strain_under_uniaxial_stress": {"[1 1 0], [1 0 -1], [0 1 1]": {"HSE06": -129, "DD-r²SCAN": -130, "r²SCAN": -129}, "[1 -1 0], [0 1 -1], [1 0 1]": {"HSE06": -102, "DD-r²SCAN": -104, "r²SCAN": -98}}}}, {"charge": -1, "net_spin_μB": 1, "structure_in_HSE06": {"point_group_within_0.04_Å": "m", "in_words": "One Mg has 3 N at 1.92 to 1.95 Å and 3 B at 2.26 to 2.27 Å, and lies 0.47 Å from a site of B, which in the perfect crystal has 4 neighbours at a mean 1.56 Å. A site of N, which in the perfect crystal has 4 neighbours at a mean 1.56 Å, is empty, with 1 Mg at 1.09 Å and 3 B at 1.59 to 1.70 Å from its middle. The largest moments, in μB, are 0.38 on B.", "nearest_atoms_Å": ["Mg -0.31 0.33 -0.31", "B 1.18 -1.35 -0.56", "B -0.56 -1.35 1.18", "B 1.28 0.67 1.28", "N 0.41 1.57 -1.58", "N -1.58 1.57 0.41", "N -1.57 -0.44 -1.57"]}, "Bader_charges_and_volumes_in_HSE06": "Mg +1.64 e and 4.2 Å³", "elastic_dipole_eV": {"HSE06": [11.3, 23.7, 11.3, 5.8, 2.3, 5.8], "DD-r²SCAN": [11.3, 24.3, 11.3, 6.0, 2.5, 6.0], "r²SCAN": [11.2, 23.1, 11.2, 5.9, 1.8, 5.9]}, "relaxation_volume_Å3": {"HSE06": 6.1, "DD-r²SCAN": 6.1, "r²SCAN": 6.2}, "relaxation_volume_with_the_Fermi_level_at_the_conduction_band_Å3": {"HSE06": 5.6, "DD-r²SCAN": 5.5, "r²SCAN": 5.7}, "slopes_of_the_formation_energy": {"meV_per_%_of_biaxial_strain": {"(0 0 1), (1 0 0)": {"HSE06": -300, "DD-r²SCAN": -308, "r²SCAN": -296}, "(0 1 0)": {"HSE06": -121, "DD-r²SCAN": -121, "r²SCAN": -126}}, "meV_per_%_of_strain_under_uniaxial_stress": {"[1 1 0], [0 1 1]": {"HSE06": -209, "DD-r²SCAN": -214, "r²SCAN": -207}, "[1 -1 0], [0 1 -1]": {"HSE06": -93, "DD-r²SCAN": -96, "r²SCAN": -90}, "[1 0 -1]": {"HSE06": -38, "DD-r²SCAN": -36, "r²SCAN": -45}, "[1 0 1]": {"HSE06": -84, "DD-r²SCAN": -86, "r²SCAN": -82}}}}], "levels": [{"transition": "(+1/0)", "above_the_valence_band_eV": {"HSE06": 0.99, "DD-r²SCAN": 1.45, "r²SCAN": 0.52}, "growth_of_its_distance_from_the_valence_band_meV_per_GPa": {"HSE06": -12, "DD-r²SCAN": -12, "r²SCAN": -11}, "growth_of_its_distance_from_the_conduction_band_meV_per_GPa": {"HSE06": 15, "DD-r²SCAN": 15, "r²SCAN": 15}}, {"transition": "(0/-1)", "above_the_valence_band_eV": {"HSE06": 4.62, "DD-r²SCAN": 4.95, "r²SCAN": 3.95}, "growth_of_its_distance_from_the_valence_band_meV_per_GPa": {"HSE06": 2, "DD-r²SCAN": 2, "r²SCAN": 2}, "growth_of_its_distance_from_the_conduction_band_meV_per_GPa": {"HSE06": 1, "DD-r²SCAN": 2, "r²SCAN": 1}}], "agreement_of_the_methods": "Each of the defect's volumes and slopes has 3 methods. Of the 19 that aren't close to zero, they agree on every sign, and their range is a median 3% of the largest size. They agree on the order of the charges' volumes. With r²SCAN in a supercell of 512 sites with its own shape and k-point, the relaxation volume of the charge +1 is 7.7 Å³ against 7.7, which differs by 1% of the host's volume per atom. Its dipole's components change by up to 0.2 eV and its principal values by 0.4, of at most 22.6. With r²SCAN in a supercell of 512 sites with its own shape and k-point, the relaxation volume of the charge 0 is 5.9 Å³ against 5.9, which differs by 1% of the host's volume per atom. Its dipole's components change by up to 0.1 eV and its principal values by 0.2, of at most 15.9. With r²SCAN in a supercell of 512 sites with its own shape and k-point, the relaxation volume of the charge -1 is 6.2 Å³ against 6.2, which differs by 0% of the host's volume per atom. Its dipole's components change by up to 0.1 eV and its principal values by 0.2, of at most 27.8.", "series_in_HSE06": {"hydrostatic_pressure": {"volume_change_%": [-1.5, 0.0, 1.5], "pressure_GPa": [6.24, 0.0, -5.89], "band_gap_eV": [5.824, 5.805, 5.784], "charge_+1": {"change_in_formation_energy_meV": [289, 0, -292], "the_same_at_the_conduction_band_meV": [308, 0, -313], "mean_distance_from_Mg_to_its_3_nearest_N_Å": [1.894, 1.901, 1.908], "mean_distance_from_an_empty_site_of_N_to_its_neighbours_Å": [1.647, 1.662, 1.676]}, "charge_0": {"change_in_formation_energy_meV": [217, 0, -222], "mean_distance_from_Mg_to_its_3_nearest_N_Å": [1.892, 1.901, 1.91], "mean_distance_from_an_empty_site_of_N_to_its_neighbours_Å": [1.538, 1.552, 1.566]}, "charge_-1": {"change_in_formation_energy_meV": [229, 0, -234], "mean_distance_from_Mg_to_its_3_nearest_N_Å": [1.915, 1.925, 1.935], "mean_distance_from_an_empty_site_of_N_to_its_neighbours_Å": [1.483, 1.496, 1.508]}, "(+1/0)_above_the_valence_band_eV": [0.914, 0.986, 1.056], "(0/-1)_above_the_valence_band_eV": [4.63, 4.618, 4.605]}, "biaxial_strain_on_(0 0 1)_unless_another_is_named": {"strain_%": [-2.0, -1.0, 0.0, 1.0, 2.0], "stress_GPa": [-20.32, -9.8, 0.0, 9.12, 17.6], "volume_change_per_unit_strain": 1.56, "band_gap_eV": [5.566, 5.687, 5.805, 5.522, 5.257], "rise_of_the_valence_top_beyond_its_mean_slope_meV": [110, 52, 0, 95, 186], "what_spin–orbit_coupling_would_add_to_that_rise_meV": [-1, -1, 0, -8, -7], "charge_+1": {"change_in_formation_energy_meV": [636, 335, 0, -224, -486], "the_same_at_the_conduction_band_meV": [397, 217, 0, -507, -1033], "mean_distance_from_Mg_to_its_3_nearest_N_Å": [1.887, 1.894, 1.901, 1.909, 1.916], "mean_distance_from_an_empty_site_of_N_to_its_neighbours_Å": [1.631, 1.646, 1.662, 1.677, 1.692]}, "charge_0": {"change_in_formation_energy_meV": [395, 214, 0, -241, -508], "mean_distance_from_Mg_to_its_3_nearest_N_Å": [1.882, 1.891, 1.901, 1.91, 1.92], "mean_distance_from_an_empty_site_of_N_to_its_neighbours_Å": [1.523, 1.538, 1.552, 1.566, 1.58]}, "charge_-1": {"plane": ["(0 1 0)", "(0 1 0)", null, "(0 0 1)", "(0 0 1)"], "change_in_formation_energy_meV": [57, 51, 0, -409, -835], "mean_distance_from_Mg_to_its_3_nearest_N_Å": [1.904, 1.914, 1.925, 1.936, 1.947], "mean_distance_from_an_empty_site_of_N_to_its_neighbours_Å": [1.466, 1.48, 1.496, 1.508, 1.521]}, "(+1/0)_above_the_valence_band_eV": [0.746, 0.864, 0.986, 0.969, 0.964], "(0/-1)_above_the_valence_band_eV": [4.279, 4.455, 4.618, 4.45, 4.291]}, "uniaxial_stress_along_[1 1 0]_unless_another_is_named": {"strain_%": [-1.0, 0.0, 1.0], "stress_GPa": [-9.84, 0.0, 9.25], "volume_change_per_unit_strain": 0.79, "band_gap_eV": [5.718, 5.805, 5.655], "rise_of_the_valence_top_beyond_its_mean_slope_meV": [53, 0, 47], "what_spin–orbit_coupling_would_add_to_that_rise_meV": [-7, 0, -7], "charge_+1": {"direction": ["[1 -1 0]", null, "[1 1 0]"], "change_in_formation_energy_meV": [162, 0, -155], "the_same_at_the_conduction_band_meV": [75, 0, -305], "mean_distance_from_Mg_to_its_3_nearest_N_Å": [1.897, 1.901, 1.905], "mean_distance_from_an_empty_site_of_N_to_its_neighbours_Å": [1.657, 1.662, 1.672]}, "charge_0": {"direction": ["[1 -1 0]", null, "[1 1 0]"], "change_in_formation_energy_meV": [98, 0, -140], "mean_distance_from_Mg_to_its_3_nearest_N_Å": [1.896, 1.901, 1.905], "mean_distance_from_an_empty_site_of_N_to_its_neighbours_Å": [1.548, 1.552, 1.562]}, "charge_-1": {"direction": ["[1 0 -1]", null, "[1 1 0]"], "change_in_formation_energy_meV": [-31, 0, -270], "mean_distance_from_Mg_to_its_3_nearest_N_Å": [1.92, 1.925, 1.93], "mean_distance_from_an_empty_site_of_N_to_its_neighbours_Å": [1.484, 1.496, 1.504]}, "(+1/0)_above_the_valence_band_eV": [0.922, 0.986, 1.0], "(0/-1)_above_the_valence_band_eV": [4.489, 4.618, 4.488]}}, "run_times": ["r²SCAN relaxation and search for lower states of the perfect supercell, in the DFT code (256 atoms): 100 s on 8 vCPUs (AMD EPYC).", "r²SCAN relaxation, in the DFT code, 7 runs (255 atoms): 49 to 393 s each on 8 vCPUs (AMD EPYC 9755, Intel Xeon).", "HSE06 relaxation and search for lower states of the perfect supercell, in the DFT code (256 atoms): 29 s on one H200.", "HSE06 relaxation and search for lower states, in the DFT code, 3 runs (255 atoms): 32 to 38 s each on one H100.", "HSE06 relaxations and searches for lower states under strain of the perfect supercell, in the DFT code (256 atoms): 44 s on one H100.", "HSE06 relaxations and searches for lower states under strain of the perfect supercell, in the DFT code, 5 runs (256 atoms): 42 to 103 s each on one H200.", "HSE06 relaxations and searches for lower states under strain, in the DFT code, 3 runs (255 atoms): 167 to 188 s each on one H100.", "DD-r²SCAN relaxation and search for lower states of the perfect supercell, in the DFT code (256 atoms): 29 s on one H200.", "DD-r²SCAN relaxation and search for lower states, in the DFT code, 3 runs (255 atoms): 37 to 39 s each on one H100.", "r²SCAN relaxation and search for lower states, in the DFT code, 3 runs (255 atoms): 203 to 568 s each on 8 vCPUs (AMD EPYC 9755).", "r²SCAN relaxation and search for lower states of the perfect supercell, in the DFT code (512 atoms): 423 s on 16 vCPUs (Intel Xeon).", "r²SCAN relaxation and search for lower states, in the DFT code, 3 runs (511 atoms): 479 to 1,036 s each on 16 vCPUs (AMD EPYC 9755)."]}